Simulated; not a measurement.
{"material": "Cmcm ScSi(010) on P-4m2 AlInAs₂(100) [zincblende (110)]", "family": "metals on semiconductors and insulators", "design": {"substrate": "AlInAs2", "film": "ScSi", "fit": 1}, "method": "One abrupt interface between two stoichiometric slabs in vacuum, at 0 K, with the film strained to the substrate. Indices are on the axes of each space group's standard setting. Each crystal was relaxed beforehand in r²SCAN+rVV10 in VASP. The learned potential PET-MAD ranked its faces and endings, and with D3 chose the arrangement, and but for magnetic metals and some other magnets set the film's thinning and inner displacements and each slab's far face, which DFT holds as they are. r²SCAN+rVV10 in our DFT code (PAW, 480 eV, dipole correction) relaxed up to 6 Å on each side of the interface, and the same atoms of each slab alone, for up to three pairs of endings. The values are those of the pair with the highest work of separation less the cost of its two cuts, which is the potential's less what the bare slabs gain in DFT. Band edges are those of the unstrained bulk crystals in HSE06, plus any spin–orbit shift from r²SCAN in VASP, lined up by the atoms' potentials in each slab's middle, and followed to the interface along any field there.", "check_against_measurements": {"summary": "The barriers were compared with published measurements on 249 pairs, whatever face was measured and with a pair's two barriers related by its measured gap, and were 0.45 eV off for electrons and 0.53 for holes (root mean square), with the largest misses on wide gaps. Their differences between two substrates under one metal beat predicting none, though for electrons only narrowly without the gaps of over 5 eV, but those between two metals on one substrate didn't: they were 0.44 eV off against 0.38, though 70% of those measured at 0.2 eV or more had the right sign. The works were compared with those of 62 pairs, mostly from liquid drops on ceramics or glass and then raised by 28% (the median by which the solid metals' calculated surface energies exceed their liquids' measured surface tensions), and were 0.76 J/m² too high on average, most of all on nitrides, SiC and diamond, and their differences were worse than predicting none (1.04 against 0.54 J/m²). The dipole is unchecked. Where two metals' barriers were calculated to differ by 0.65 eV or more, the measured difference was typically a third of that, so a ranking of metals is the calculation's, and may not hold in real contacts. The 25 electron barriers that were calculated at 0.6 eV or less, with 1.5 eV or more for holes, were 0.5 eV too low on average. About a fifth of the library was added after this comparison: most of its magnets, ordered alloys and semimetals, every crystal of over 24 atoms, and those with Pr, Nd or a noble gas. Eleven electron barriers with those metals, seven of them Cr's, were then 0.77 eV off, or 0.43 without Cr on BN, which was 2.2 eV too low. Three more were stopped unfinished.", "properties": {"electron barrier": {"bar": "missed, with an error in a change of substrate of 0.63 eV, against a bar of 0.40 and 1.31 for predicting no change", "least_change_taken_as_resolved": "0.65 eV"}, "hole barrier": {"bar": "missed, with an error in a change of substrate of 0.80 eV, against a bar of 0.40 and 1.71 for predicting no change", "least_change_taken_as_resolved": "0.8 eV"}}, "failed": {"a barrier's change between two metals on one substrate": "an error of 0.44 eV, against a bar of 0.40 and 0.38 for predicting no change", "work of separation": "an error in a change of 1.04 J/m², against a bar of 0.45 and 0.54 for predicting no change"}}, "known_limit": "Against measurements of liquid metals on crystals with a gap, this method's works of separation did worse than predicting no change. They are those of ideal, clean faces, and can be many times the measured ones, above all on diamond, SiC and nitrides.", "warnings": ["Under this face, AlInAs₂'s ordered cell has planes with unlike shares of In and Al, where a random alloy's are alike. So its bare levels and the values belong to this ordering and ending, and needn't be the alloy's.", "AlInAs₂ is a small ordered cell, which stands for a crystal whose mixed atoms are usually disordered. Its gap and band edges may differ from a random one's by a few tenths of an eV.", "Nothing tests how far the two crystals would react in time, or whether this interface could be grown. Other faces, endings or oxygen contents can give very different values."], "substrate": {"formula": "AlInAs2", "space_group": "P-4m2", "lattice_lengths_A": [4.14, 4.14, 5.898], "face": "(100)", "cells_in_the_ending": 1, "outer_planes_before_relaxing": "InAs, AlAs at 2.1 Å", "on_the_relaxed_bare_face": "each element's outermost atom lies at a depth of 0.0 Å for As, 0.7 Å for In and 2.2 Å for Al", "hse06_gap_eV": 1.4, "r2scan_rvv10_gap_without_spin_orbit_coupling_eV": 1.22, "spin_orbit_coupling_included": true, "bare_ionisation_energy_eV": 5.33, "bare_electron_affinity_eV": 3.93}, "film": {"formula": "ScSi", "space_group": "Cmcm", "lattice_lengths_A": [3.986, 9.885, 3.663], "face": "(010)", "cells_in_the_ending": 1, "outer_planes_before_relaxing": "Sc, Si at 0.6 Å, Si at 2.2 Å, Sc at 2.8 Å", "on_the_relaxed_bare_face": "each element's outermost atom lies at a depth of 0.0 Å for Sc and 0.4 Å for Si", "note": "The lattice lengths are the unstrained crystal's, and the bare levels the strained film's.", "bare_work_function_eV": 2.7}, "fit": "5 cells of ScSi(010) on 3 of AlInAs₂(100), with [100] along [010], in 73.3 Å² and 132 atoms; the film is strained by +3.9% and −3.4% in the plane and −0.1% along its normal", "values": {"electron_barrier_eV": 0.56, "hole_barrier_eV": 0.84, "work_of_separation_J_per_m2": 1.41, "shortest_distance_across_A": 2.59, "interface_dipole_eV": -1.79}, "standard_errors": {}, "definitions": {"electron_barrier_eV": "The substrate's conduction edge less the Fermi level.", "hole_barrier_eV": "The Fermi level less the substrate's valence edge.", "work_of_separation_J_per_m2": "The energy to part the interface into two relaxed slabs, with the film still strained.", "shortest_distance_across_A": "The shortest distance between an atom of the substrate and one of the film.", "interface_dipole_eV": "How far joining raises the film's levels against the substrate's, from where a common vacuum level puts them."}, "search": ["the learned potential PET-MAD, with D3's dispersion, relaxed 32 placings of 2 pairs of endings, and has a work of separation of 1.56 J/m² for this one", "AlInAs₂ ends, before relaxing and in one cell of its face, in InAs, AlAs at 2.1 Å", "ScSi ends, before relaxing and in one cell of its face, in Sc, Si at 0.6 Å, Si at 2.2 Å, Sc at 2.8 Å", "AlInAs₂'s indices are on its ordered cell's axes, and its (100) is the (110) face of its parent zincblende"], "other_endings": ["in the same DFT with AlInAs₂ ending in AlAs, InAs at 2.1 Å, which ranks 0.06 J/m² behind: electron barrier 0.41 eV, hole barrier 0.99 eV, dipole −1.76 eV and work of separation 1.35 J/m², with a bare ionisation energy of 5.45 eV for AlInAs₂ and Sc–As nearest across (its joined cell's furthest atom, of As, moved 0.28 Å)"], "bonding": "shortest distance across 2.59 Å (Sc–As, the film's atom first); contacts within 1.17 times their covalent radii and 0.7 Å of both atoms' shortest: Sc–As 6.8 per nm² at 2.59–3.30 Å, Si–In 1.4 per nm² at 2.86 Å, Sc–In 5.5 per nm² at 3.12–3.13 Å", "structure": {"cell_A": [[4.14, 0.0, 0.0], [0.0, 17.695, 0.0], [0.0, 0.0, 51.2]], "symbols": "Al As In As Al As In As Al As In As Al As In As Al As In As Al As In As Al As In As Al As In As Al As In As Al As In As Al As In As Al As In As Al As In As Al As In As Al As In As Al As In As Al As In As Al As In As Sc Si Si Sc Sc Si Si Sc Sc Si Si Sc Sc Si Si Sc Sc Si Si Sc Sc Si Si Sc Sc Si Si Sc Sc Si Si Sc Sc Si Si Sc Sc Si Si Sc Sc Si Si Sc Sc Si Si Sc Sc Si Si Sc Sc Si Si Sc Sc Si Si Sc", "substrate_atoms": 72, "positions_from_the_learned_potential_A": [[2.07, 2.56, 7.44], [4.14, 1.47, 6.7], [0.0, 0.03, 8.93], [2.07, 4.32, 9.11], [2.07, 2.93, 11.15], [4.14, 1.58, 11.09], [0.0, 0.0, 13.19], [2.07, 4.3, 13.19], [2.07, 2.95, 15.26], [0.0, 1.6, 15.26], [0.0, 0.0, 17.33], [2.07, 4.3, 17.33], [2.07, 2.95, 19.4], [0.0, 1.6, 19.4], [0.0, 0.0, 21.47], [2.07, 4.3, 21.47], [2.07, 2.95, 23.54], [0.0, 1.6, 23.54], [4.14, 0.05, 25.64], [2.07, 4.3, 25.64], [2.07, 2.96, 27.7], [4.14, 1.59, 27.82], [4.13, 17.52, 29.79], [2.06, 4.14, 29.83], [2.07, 8.45, 7.44], [4.14, 7.37, 6.7], [0.0, 5.93, 8.93], [2.07, 10.22, 9.11], [2.07, 8.83, 11.15], [4.14, 7.47, 11.09], [0.0, 5.9, 13.19], [2.07, 10.2, 13.19], [2.07, 8.85, 15.26], [0.0, 7.5, 15.26], [0.0, 5.9, 17.33], [2.07, 10.2, 17.33], [2.07, 8.85, 19.4], [0.0, 7.5, 19.4], [0.0, 5.9, 21.47], [2.07, 10.2, 21.47], [2.07, 8.85, 23.54], [0.0, 7.5, 23.54], [0.0, 5.94, 25.67], [2.07, 10.17, 25.59], [2.07, 8.92, 27.7], [4.14, 7.54, 27.79], [4.13, 5.89, 29.83], [2.07, 10.33, 29.71], [2.07, 14.35, 7.44], [4.14, 13.27, 6.7], [0.0, 11.83, 8.93], [2.07, 16.12, 9.11], [2.07, 14.73, 11.15], [4.14, 13.37, 11.09], [0.0, 11.8, 13.19], [2.07, 16.09, 13.19], [2.07, 14.75, 15.26], [0.0, 13.4, 15.26], [0.0, 11.8, 17.33], [2.07, 16.09, 17.33], [2.07, 14.75, 19.4], [0.0, 13.4, 19.4], [0.0, 11.8, 21.47], [2.07, 16.09, 21.47], [2.07, 14.75, 23.54], [0.0, 13.4, 23.54], [0.0, 11.75, 25.57], [2.07, 16.17, 25.53], [2.07, 14.7, 27.44], [4.14, 13.42, 27.57], [4.14, 12.01, 29.8], [2.06, 15.83, 29.6], [2.06, 3.94, 44.5], [4.13, 5.71, 44.11], [4.13, 3.94, 42.49], [2.06, 5.71, 41.91], [4.13, 3.94, 39.73], [2.06, 5.71, 39.18], [2.06, 3.94, 37.56], [4.13, 5.71, 37.01], [2.06, 3.92, 34.82], [4.13, 5.72, 34.27], [4.13, 3.91, 32.76], [2.06, 5.62, 32.12], [2.06, 7.48, 44.5], [4.13, 9.25, 44.11], [4.13, 7.48, 42.49], [2.06, 9.25, 41.91], [4.13, 7.48, 39.73], [2.06, 9.25, 39.18], [2.06, 7.48, 37.56], [4.13, 9.25, 37.01], [2.06, 7.46, 34.8], [4.13, 9.22, 34.3], [4.13, 7.44, 32.59], [2.06, 9.21, 32.1], [2.06, 11.02, 44.5], [4.13, 12.79, 44.11], [4.13, 11.02, 42.49], [2.06, 12.79, 41.91], [4.13, 11.02, 39.73], [2.06, 12.79, 39.18], [2.06, 11.02, 37.56], [4.13, 12.79, 37.01], [2.06, 11.0, 34.8], [4.13, 12.78, 34.27], [4.13, 10.99, 32.72], [2.06, 12.76, 32.0], [2.06, 14.56, 44.5], [4.13, 16.33, 44.11], [4.13, 14.56, 42.49], [2.06, 16.33, 41.91], [4.13, 14.56, 39.73], [2.06, 16.33, 39.18], [2.06, 14.56, 37.56], [4.13, 16.33, 37.01], [2.06, 14.55, 34.8], [4.13, 16.33, 34.25], [4.13, 14.54, 32.68], [2.06, 16.3, 32.12], [2.06, 0.41, 44.5], [4.13, 2.18, 44.11], [4.13, 0.4, 42.49], [2.06, 2.17, 41.91], [4.13, 0.4, 39.73], [2.06, 2.17, 39.18], [2.06, 0.4, 37.56], [4.13, 2.17, 37.01], [2.06, 0.4, 34.79], [4.13, 2.16, 34.3], [4.13, 0.44, 32.6], [2.06, 2.27, 32.03]], "relaxed_positions_A": [[2.07, 2.56, 7.44], [4.14, 1.47, 6.7], [0.0, 0.03, 8.93], [2.07, 4.32, 9.11], [2.07, 2.93, 11.15], [4.14, 1.58, 11.09], [0.0, 0.0, 13.19], [2.07, 4.3, 13.19], [2.07, 2.95, 15.26], [0.0, 1.6, 15.26], [0.0, 0.0, 17.33], [2.07, 4.3, 17.33], [2.07, 2.95, 19.4], [0.0, 1.6, 19.4], [0.0, 0.0, 21.47], [2.07, 4.3, 21.47], [2.07, 2.95, 23.54], [0.0, 1.6, 23.54], [4.14, 0.06, 25.66], [2.07, 4.32, 25.62], [2.07, 2.97, 27.68], [4.14, 1.6, 27.81], [4.14, 17.57, 29.84], [2.06, 4.15, 29.83], [2.07, 8.45, 7.44], [4.14, 7.37, 6.7], [0.0, 5.93, 8.93], [2.07, 10.22, 9.11], [2.07, 8.83, 11.15], [4.14, 7.47, 11.09], [0.0, 5.9, 13.19], [2.07, 10.2, 13.19], [2.07, 8.85, 15.26], [0.0, 7.5, 15.26], [0.0, 5.9, 17.33], [2.07, 10.2, 17.33], [2.07, 8.85, 19.4], [0.0, 7.5, 19.4], [0.0, 5.9, 21.47], [2.07, 10.2, 21.47], [2.07, 8.85, 23.54], [0.0, 7.5, 23.54], [-0.0, 5.94, 25.67], [2.07, 10.19, 25.59], [2.07, 8.92, 27.71], [4.14, 7.53, 27.8], [4.13, 5.86, 29.84], [2.07, 10.34, 29.71], [2.07, 14.35, 7.44], [4.14, 13.27, 6.7], [0.0, 11.83, 8.93], [2.07, 16.12, 9.11], [2.07, 14.73, 11.15], [4.14, 13.37, 11.09], [0.0, 11.8, 13.19], [2.07, 16.09, 13.19], [2.07, 14.75, 15.26], [0.0, 13.4, 15.26], [0.0, 11.8, 17.33], [2.07, 16.09, 17.33], [2.07, 14.75, 19.4], [0.0, 13.4, 19.4], [0.0, 11.8, 21.47], [2.07, 16.09, 21.47], [2.07, 14.75, 23.54], [0.0, 13.4, 23.54], [-0.0, 11.78, 25.6], [2.07, 16.19, 25.52], [2.07, 14.76, 27.47], [4.14, 13.46, 27.6], [4.13, 11.98, 29.79], [2.07, 15.92, 29.6], [2.06, 3.91, 44.55], [4.13, 5.68, 44.16], [4.13, 3.91, 42.53], [2.06, 5.68, 41.95], [4.13, 3.91, 39.78], [2.06, 5.68, 39.23], [2.06, 3.91, 37.61], [4.13, 5.68, 37.05], [2.06, 3.9, 34.86], [4.13, 5.69, 34.29], [4.13, 3.89, 32.76], [2.06, 5.58, 32.17], [2.06, 7.45, 44.55], [4.13, 9.22, 44.16], [4.13, 7.45, 42.53], [2.06, 9.22, 41.95], [4.13, 7.45, 39.78], [2.06, 9.22, 39.23], [2.06, 7.45, 37.61], [4.13, 9.22, 37.05], [2.06, 7.43, 34.82], [4.13, 9.2, 34.34], [4.13, 7.44, 32.61], [2.06, 9.2, 32.14], [2.06, 10.99, 44.55], [4.13, 12.76, 44.16], [4.13, 10.99, 42.53], [2.06, 12.76, 41.95], [4.13, 10.99, 39.78], [2.06, 12.76, 39.23], [2.06, 10.99, 37.61], [4.13, 12.76, 37.05], [2.06, 10.97, 34.84], [4.13, 12.75, 34.28], [4.13, 10.93, 32.74], [2.06, 12.7, 32.01], [2.06, 14.53, 44.55], [4.13, 16.3, 44.16], [4.13, 14.53, 42.53], [2.06, 16.3, 41.95], [4.13, 14.53, 39.78], [2.06, 16.3, 39.23], [2.06, 14.53, 37.61], [4.13, 16.3, 37.05], [2.06, 14.52, 34.83], [4.13, 16.27, 34.29], [4.13, 14.51, 32.67], [2.06, 16.27, 32.17], [2.06, 0.37, 44.55], [4.13, 2.14, 44.16], [4.13, 0.37, 42.53], [2.06, 2.14, 41.95], [4.13, 0.37, 39.78], [2.06, 2.14, 39.23], [2.06, 0.37, 37.61], [4.13, 2.14, 37.05], [2.06, 0.37, 34.8], [4.13, 2.14, 34.32], [4.13, 0.41, 32.65], [2.06, 2.26, 32.07]], "largest_force_eV_per_A": 0.021}, "run_times": ["structure search with the learned potential PET-MAD and D3 (132 atoms): 153 s on 16 vCPUs (AMD EPYC).", "r²SCAN+rVV10 potentials and edges of a bulk crystal in our DFT code (4 atoms): 4 s on 16 vCPUs (AMD EPYC).", "HSE06 band edges of a bulk crystal in our DFT code (4 atoms): 7 s on 16 vCPUs (AMD EPYC).", "r²SCAN+rVV10 relaxation of a slab in our DFT code, 5 runs (60 to 132 atoms): 53 to 528 s each on 16 vCPUs (AMD EPYC, Intel Xeon).", "r²SCAN+rVV10 single point of a slab in our DFT code, 5 runs (60 to 132 atoms): 16 to 290 s each on 16 vCPUs (AMD EPYC)."]}